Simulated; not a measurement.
{"series": "Mn clusters on Mo(110)", "what_changes": "the number of atoms", "about": "These values are gathered from the members' own records, and the series may have further members that aren't given here. A pair of members is compared in the methods that have both. The methods disagree on it if two put it in opposite orders, each by more than any stated margin, and it's otherwise too close to tell if one is within that margin. Signs are counted likewise. A percentage is null where the mean size is within the margin. Agreement between methods doesn't show that they're right.", "quantities": [{"quantity": "binding of the last atom, against a lone adatom, in eV", "methods_and_checks": ["Slab DFT in our DFT code, on the lowest flat and heaped clusters that a search with learned potentials and DFT found. Each semilocal method relaxed those, and any hybrid's or VASP's values are single points. A positive binding is a gain. One that breaks or much stretches a bond of the slab counts as reacted, and is used only where no other was found, or where most clusters react. A cluster is heaped if an atom sits on top of others, or stands over 1.2 Å above one and clearly further from the slab, so an upright one counts. Any other is called flat, and can be tilted, puckered or even three-dimensional. Either may be a saddle. This method missed our own marks against measurements. In r²SCAN+rVV10, dimers' binding on metals had a median error of 47% (0.09 eV; always guessing the measured median gives 34%), too strong in 6 of 14, with the right sign in 10 of 11 changes over 0.1 eV. Lone atoms' binding, nearly all on metals, had a median error of 26% (0.53 eV; always guessing the measured median gives 15%), too strong in 21 of 26, with the right sign in 48 of 62 changes over 0.1 eV. Whether the flat cluster of six is the lower gave the observed wetting in 50 of 59 pairs, and wrongly said 'wets' in 9 and 'does not wet' in 0, while guessing that metals alone are wetted gets 50. No nitride, silica or passivated face was among these. The search can miss a form's lowest cluster, and the slab, its mesh or a sheet's cell can be too small. A search of twice the effort from another seed, on 25 random pairs whose surface mostly stays intact, ended over 0.1 eV lower for 8 of 129 structures and as much higher for 1 (by at most 1.2 eV, or 11% of that one's binding against free atoms). It found 6 forms that the first hadn't, and missed 3. With a denser mesh (and a metal one layer thicker) or a wider sheet, the binding per atom of 12 clusters of four against free atoms moved by at most 0.09 eV (2%). Heaped less flat moved by at most 0.11 eV (10% of its mean size), but for one case whose new search missed the lowest heap, by 2.0 eV."], "members": [{"member": "2 atoms", "r²SCAN+rVV10": 0.19, "RPBE": 0.22, "PBEsol": 0.37}, {"member": "3 atoms", "r²SCAN+rVV10": 0.33, "RPBE": 0.33, "PBEsol": 0.5}, {"member": "4 atoms", "r²SCAN+rVV10": 0.4, "RPBE": 0.41, "PBEsol": 0.57}, {"member": "5 atoms", "r²SCAN+rVV10": 0.43, "RPBE": 0.39, "PBEsol": 0.51}, {"member": "6 atoms", "r²SCAN+rVV10": 0.43, "RPBE": 0.46, "PBEsol": 0.66}], "agreement": {"margin": 0.05, "all methods": {"on_each_member's_sign": {"agree": 5, "disagree": 0}, "on_each_pair's_order": {"agree": 6, "disagree": 0, "too_close_to_tell": 4}}, "RPBE against r²SCAN+rVV10": {"on_each_member's_sign": {"agree": 5, "disagree": 0}, "on_each_pair's_order": {"agree": 7, "disagree": 0, "too_close_to_tell": 3}, "mean_difference": 0.006, "mean_absolute_difference_as_percent_of_the_mean_size": 6.2, "mean_absolute_difference_in_changes_between_members_as_percent_of_their_mean_size": 29.3}, "PBEsol against r²SCAN+rVV10": {"on_each_member's_sign": {"agree": 5, "disagree": 0}, "on_each_pair's_order": {"agree": 6, "disagree": 0, "too_close_to_tell": 4}, "mean_difference": 0.166, "mean_absolute_difference_as_percent_of_the_mean_size": 46.6, "mean_absolute_difference_in_changes_between_members_as_percent_of_their_mean_size": 53.4}}}, {"quantity": "heaped less flat, for the whole cluster (positive if flat is lower), in eV", "methods_and_checks": ["Slab DFT in our DFT code, on the lowest flat and heaped clusters that a search with learned potentials and DFT found. Each semilocal method relaxed those, and any hybrid's or VASP's values are single points. A positive binding is a gain. One that breaks or much stretches a bond of the slab counts as reacted, and is used only where no other was found, or where most clusters react. A cluster is heaped if an atom sits on top of others, or stands over 1.2 Å above one and clearly further from the slab, so an upright one counts. Any other is called flat, and can be tilted, puckered or even three-dimensional. Either may be a saddle. This method missed our own marks against measurements. In r²SCAN+rVV10, dimers' binding on metals had a median error of 47% (0.09 eV; always guessing the measured median gives 34%), too strong in 6 of 14, with the right sign in 10 of 11 changes over 0.1 eV. Lone atoms' binding, nearly all on metals, had a median error of 26% (0.53 eV; always guessing the measured median gives 15%), too strong in 21 of 26, with the right sign in 48 of 62 changes over 0.1 eV. Whether the flat cluster of six is the lower gave the observed wetting in 50 of 59 pairs, and wrongly said 'wets' in 9 and 'does not wet' in 0, while guessing that metals alone are wetted gets 50. No nitride, silica or passivated face was among these. The search can miss a form's lowest cluster, and the slab, its mesh or a sheet's cell can be too small. A search of twice the effort from another seed, on 25 random pairs whose surface mostly stays intact, ended over 0.1 eV lower for 8 of 129 structures and as much higher for 1 (by at most 1.2 eV, or 11% of that one's binding against free atoms). It found 6 forms that the first hadn't, and missed 3. With a denser mesh (and a metal one layer thicker) or a wider sheet, the binding per atom of 12 clusters of four against free atoms moved by at most 0.09 eV (2%). Heaped less flat moved by at most 0.11 eV (10% of its mean size), but for one case whose new search missed the lowest heap, by 2.0 eV."], "members": [{"member": "5 atoms", "r²SCAN+rVV10": 1.38, "RPBE": 1.05, "PBEsol": 1.02}, {"member": "6 atoms", "r²SCAN+rVV10": 1.41, "RPBE": 1.1, "PBEsol": 1.07}], "agreement": {"margin": 0.05, "all methods": {"on_each_member's_sign": {"agree": 2, "disagree": 0}, "on_each_pair's_order": {"agree": 0, "disagree": 0, "too_close_to_tell": 1}}, "RPBE against r²SCAN+rVV10": {"on_each_member's_sign": {"agree": 2, "disagree": 0}, "on_each_pair's_order": {"agree": 0, "disagree": 0, "too_close_to_tell": 1}, "mean_difference": -0.32, "mean_absolute_difference_as_percent_of_the_mean_size": 22.9, "mean_absolute_difference_in_changes_between_members_as_percent_of_their_mean_size": null}, "PBEsol against r²SCAN+rVV10": {"on_each_member's_sign": {"agree": 2, "disagree": 0}, "on_each_pair's_order": {"agree": 0, "disagree": 0, "too_close_to_tell": 1}, "mean_difference": -0.35, "mean_absolute_difference_as_percent_of_the_mean_size": 25.1, "mean_absolute_difference_in_changes_between_members_as_percent_of_their_mean_size": null}}}]}